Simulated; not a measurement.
{"formula": "LaY2TaO7", "space_group": "Cmcm", "property": "elastic stiffness", "method": {"name": "r²SCAN, from the stresses under strains of about 1% with the atoms relaxed, at 0 K", "program": "dft", "known_error": "In our tests of r²SCAN on semiconductors and insulators without moments, the bulk modulus was typically 6% from the measured one (167 crystals), and the shear modulus 4%, mostly too high (57)."}, "notes": ["The constants are the independent ones, in Voigt's notation, with x along a and y in the plane of a and b.", "The first three moduli are a polycrystal's, as Hill's means of Reuss's and Voigt's bounds, and they give the sound speeds and the Debye temperature. The hydrostatic bulk modulus is a single crystal's, in the limit of zero pressure. The minimum conductivity is Cahill's estimate of what vibrations alone would carry in the same solid fully disordered, at high temperature, and isn't the crystal's.", "An elastically stable crystal can still have unstable vibrations.", "The values leave out spin–orbit coupling.", "The remaining notes are on the crystal's structure and ground state.", "In a wide-gap oxide of Ti, V, Nb, Ta, Mo or W, the gap in r²SCAN is typically 0 to 15% below the measured edge of absorption, by our tests."], "values": {"bulk_modulus_GPa": 167, "shear_modulus_GPa": 92.8, "young_modulus_GPa": 235, "poisson_ratio": 0.27, "elastically_stable": true, "elastic_constants_GPa": {"C11": 279, "C12": 102, "C13": 103, "C22": 274, "C23": 112, "C33": 316, "C44": 99.9, "C55": 90.5, "C66": 90.3}, "density_g_per_cm3": 6.68, "hydrostatic_bulk_modulus_GPa": 166, "bulk_modulus_bounds_GPa": [166, 167], "shear_modulus_bounds_GPa": [92.6, 93.0], "universal_anisotropy_index": 0.02, "bulk_over_shear_modulus": 1.8, "young_moduli_along_x_y_z_GPa": [227, 217, 254], "linear_compressibilities_along_x_y_z_per_TPa": [2.17, 2.15, 1.7], "longitudinal_sound_speed_km_per_s": 6.59, "transverse_sound_speed_km_per_s": 3.73, "mean_sound_speed_km_per_s": 4.14, "debye_temperature_K": 515, "minimum_lattice_thermal_conductivity_W_per_m_K": 1.4}, "structure": {"cell": {"a": 7.535, "b": 10.581, "c": 7.6}, "sites": [["La", "4a", 0, 0, 0], ["Y", "8g", 0.2333, 0.266, 0.25], ["Ta", "4b", 0, 0.5, 0], ["O", "4c", 0, 0.1451, 0.25], ["O", "4c", 0, 0.4384, 0.25], ["O", "4c", 0, 0.8614, 0.25], ["O", "16h", 0.1919, 0.3741, 0.5317]], "relaxed_in": "r²SCAN", "starting_structure": "a guess, made by putting other elements into another crystal's structure, and relaxing or resizing it with learned potentials"}, "ground_state": {"method": "r²SCAN", "program": "dft", "energy_above_hull_meV_per_atom": 0, "magnetic_order": "none"}, "run_times": {"this_property": ["r²SCAN relaxation in a fixed cell for the elastic constants, 7 runs (22 atoms, 60 k-points): from 10 s (3 steps) to 17 s (5 steps) on 16 vCPUs (AMD EPYC), summing to 1.7 min."]}}